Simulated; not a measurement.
{"material": "P4₂/ncm AuI(001) on Pm-3m KMgF₃(100)", "family": "junctions of semiconductors and insulators", "design": {"substrate": "KMgF3", "film": "AuI", "fit": 1}, "method": "One abrupt interface between two stoichiometric slabs in vacuum, at 0 K, with the film strained to the substrate. Indices are on the axes of each space group's standard setting. Each crystal was relaxed beforehand in r²SCAN+rVV10 in VASP. The learned potential PET-MAD ranked its faces and endings, and with D3 chose the arrangement, and but for magnetic metals and some other magnets set the film's thinning and inner displacements and each slab's far face, which DFT holds as they are. r²SCAN+rVV10 in our DFT code (PAW, 480 eV, dipole correction) relaxed up to 6 Å on each side of the interface, and the same atoms of each slab alone, for up to three pairs of endings. The values are those of the pair with the highest work of separation less the cost of its two cuts, which is the potential's less what the bare slabs gain in DFT. Band edges are those of the unstrained bulk crystals in HSE06, plus any spin–orbit shift from r²SCAN in VASP, lined up by the atoms' potentials in each slab's middle, and followed to the interface along any field there.", "check_against_measurements": {"summary": "The valence offsets were compared with published measurements on 103 pairs, whatever face was measured, and the conduction offsets on 40, many of them derived from measured gaps. They were 0.91 and 0.93 eV off (root mean square). Half of the valence offsets were within 0.38 eV, but 19 missed by over 1 eV, and the worst by 3.9 eV. Sorted afterwards, those with a face that is said to be made neutral by a partly filled plane, or with a warning of a field, did no better than predicting no change, and those with a gap of over 6 eV were about 1.2 eV off. The work and the dipole are unchecked. About a fifth of the library was added after this comparison: most of its magnets, ordered alloys and semimetals, every crystal of over 24 atoms, and those with Pr, Nd or a noble gas.", "properties": {"valence offset": {"bar": "missed, with a mean error in a change of 0.92 eV, against a bar of 0.35 and 1.76 for predicting no change", "least_change_taken_as_resolved": "0.95 eV"}, "conduction offset": {"bar": "missed, with a mean error in a change of 0.70 eV, against a bar of 0.35 and 1.42 for predicting no change", "least_change_taken_as_resolved": "0.95 eV"}}}, "warnings": ["Nothing tests how far the two crystals would react in time, or whether this interface could be grown. Other faces, endings or oxygen contents can give very different values."], "substrate": {"formula": "KMgF3", "space_group": "Pm-3m", "lattice_lengths_A": [3.95, 3.95, 3.95], "face": "(100)", "cells_in_the_ending": 1, "outer_planes_before_relaxing": "MgF₂, KF at 2.0 Å", "on_the_relaxed_bare_face": "each element's outermost atom lies at a depth of 0.0 Å for F, 0.1 Å for Mg and 2.0 Å for K", "hse06_gap_eV": 9.8, "r2scan_rvv10_gap_without_spin_orbit_coupling_eV": 8.41, "spin_orbit_coupling_included": false, "bare_ionisation_energy_eV": 9.4, "bare_electron_affinity_eV": -0.39}, "film": {"formula": "AuI", "space_group": "P4_2/ncm", "lattice_lengths_A": [4.278, 4.278, 13.999], "face": "(001)", "cells_in_the_ending": 1, "outer_planes_before_relaxing": "I, Au₂ at 2.1 Å", "on_the_relaxed_bare_face": "each element's outermost atom lies at a depth of 0.0 Å for I and 2.1 Å for Au", "note": "The lattice lengths are the unstrained crystal's, and the bare levels the strained film's.", "hse06_gap_eV": 2.1, "r2scan_rvv10_gap_without_spin_orbit_coupling_eV": 1.67, "spin_orbit_coupling_included": true, "bare_ionisation_energy_eV": 5.1, "bare_electron_affinity_eV": 3.0}, "fit": "4 cells of AuI(001) on 5 of KMgF₃(100), with [010] along [012], in 78.0 Å² and 173 atoms; the film is strained by +3.2% and +3.2% in the plane and −3.1% along its normal", "values": {"valence_offset_eV": 4.29, "conduction_offset_eV": -3.4, "work_of_separation_J_per_m2": 0.22, "shortest_distance_across_A": 3.19, "interface_dipole_eV": -0.01, "alignment": "straddling (type I), with the lower conduction edge in AuI and the higher valence edge in AuI"}, "standard_errors": {}, "definitions": {"valence_offset_eV": "The film's valence edge less the substrate's.", "conduction_offset_eV": "The film's conduction edge less the substrate's.", "work_of_separation_J_per_m2": "The energy to part the interface into two relaxed slabs, with the film still strained.", "shortest_distance_across_A": "The shortest distance between an atom of the substrate and one of the film.", "interface_dipole_eV": "How far joining raises the film's levels against the substrate's, from where a common vacuum level puts them."}, "search": ["the learned potential PET-MAD, with D3's dispersion, relaxed 32 placings of 2 pairs of endings, and has a work of separation of 0.21 J/m² for this one", "KMgF₃ ends, before relaxing and in one cell of its face, in MgF₂, KF at 2.0 Å", "AuI ends, before relaxing and in one cell of its face, in I, Au₂ at 2.1 Å"], "other_endings": ["in the same DFT with KMgF₃ ending in KF, MgF₂ at 2.0 Å, which ranks 0.03 J/m² behind: valence offset +3.28 eV, conduction offset −4.42 eV, dipole +0.29 eV and work of separation 0.19 J/m², with a bare ionisation energy of 8.09 eV for KMgF₃ and I–F nearest across (its joined cell's furthest atom, of I, moved 0.35 Å)"], "bonding": "shortest distance across 3.19 Å (I–F, the film's atom first); contacts within 1.17 times their covalent radii and 0.7 Å of both atoms' shortest: none", "structure": {"cell_A": [[3.95, 7.9, 0.0], [-7.9, 3.95, 0.0], [0.0, 0.0, 51.84]], "symbols": "K F Mg F F K F Mg F F K F Mg F F K F Mg F F K F Mg F F K F Mg F F K F Mg F F K F Mg F F K F Mg F F K F Mg F F K F Mg F F K F Mg F F K F Mg F F K F Mg F F K F Mg F F K F Mg F F K F Mg F F K F Mg F F K F Mg F F K F Mg F F K F Mg F F K F Mg F F K F Mg F F K F Mg F F K F Mg F F I Au Au I I Au Au I I Au Au I I Au Au I I Au Au I I Au Au I I Au Au I I Au Au I I Au Au I I Au Au I I Au Au I I Au Au I", "substrate_atoms": 125, "positions_from_the_learned_potential_A": [[-3.95, 3.95, 6.59], [-1.98, 5.93, 6.52], [-1.98, 5.92, 8.5], [-3.95, 5.92, 8.51], [-1.98, 3.95, 8.51], [-3.95, 3.95, 10.5], [-1.98, 5.92, 10.49], [-1.98, 5.92, 12.48], [-3.95, 5.92, 12.48], [-1.98, 3.95, 12.48], [-3.95, 3.95, 14.45], [-1.98, 5.92, 14.45], [-1.98, 5.92, 16.43], [-3.95, 5.92, 16.43], [-1.98, 3.95, 16.43], [-3.95, 3.95, 18.4], [-1.98, 5.92, 18.4], [-1.97, 5.93, 20.38], [-3.95, 5.93, 20.39], [-1.98, 3.95, 20.39], [-3.94, 3.95, 22.42], [-1.97, 5.92, 22.36], [-1.97, 5.93, 24.3], [-3.94, 5.92, 24.42], [-1.97, 3.94, 24.37], [-3.95, 7.9, 6.59], [-1.98, 9.88, 6.52], [-1.98, 9.87, 8.5], [-3.95, 9.87, 8.51], [-1.98, 7.9, 8.51], [-3.95, 7.9, 10.5], [-1.98, 9.87, 10.49], [-1.98, 9.88, 12.48], [-3.95, 9.88, 12.48], [-1.98, 7.9, 12.48], [-3.95, 7.9, 14.45], [-1.98, 9.88, 14.45], [-1.98, 9.88, 16.43], [-3.95, 9.88, 16.43], [-1.98, 7.9, 16.43], [-3.95, 7.9, 18.4], [-1.98, 9.88, 18.4], [-1.97, 9.88, 20.38], [-3.95, 9.88, 20.39], [-1.98, 7.9, 20.39], [-3.95, 7.9, 22.42], [-1.96, 9.89, 22.35], [-1.97, 9.89, 24.29], [-3.95, 9.88, 24.35], [-1.98, 7.91, 24.36], [3.95, 7.9, 6.59], [-5.93, 5.93, 6.52], [-5.93, 5.92, 8.5], [-0.0, 1.97, 8.51], [-5.93, 3.95, 8.51], [3.95, 7.9, 10.5], [-5.93, 5.92, 10.49], [-5.92, 5.92, 12.48], [-0.0, 1.98, 12.48], [-5.92, 3.95, 12.48], [0.0, 0.0, 14.45], [-5.92, 5.92, 14.45], [-5.92, 5.92, 16.43], [-0.0, 1.98, 16.43], [-5.92, 3.95, 16.43], [0.0, 0.0, 18.4], [-5.92, 5.92, 18.4], [-5.92, 5.93, 20.38], [-0.0, 1.98, 20.39], [-5.93, 3.95, 20.38], [-3.95, 11.85, 22.42], [-5.91, 5.92, 22.36], [-5.91, 5.93, 24.31], [-0.0, 1.97, 24.35], [-5.92, 3.95, 24.42], [-0.0, 3.95, 6.59], [1.97, 5.93, 6.52], [1.97, 5.92, 8.5], [-0.0, 5.92, 8.51], [1.97, 3.95, 8.51], [-0.0, 3.95, 10.5], [1.97, 5.92, 10.49], [1.98, 5.92, 12.48], [0.0, 5.92, 12.48], [1.98, 3.95, 12.48], [-0.0, 3.95, 14.45], [1.98, 5.92, 14.45], [1.98, 5.92, 16.43], [0.0, 5.92, 16.43], [1.98, 3.95, 16.43], [-0.0, 3.95, 18.4], [1.98, 5.92, 18.4], [1.97, 5.93, 20.39], [-0.0, 5.92, 20.38], [1.97, 3.95, 20.39], [0.0, 3.95, 22.42], [1.96, 5.93, 22.37], [1.96, 5.92, 24.32], [-0.01, 5.93, 24.43], [1.97, 3.95, 24.4], [-0.0, 7.9, 6.59], [-1.98, 1.98, 6.52], [-1.98, 1.97, 8.5], [-0.0, 9.87, 8.51], [1.97, 7.9, 8.51], [-0.0, 7.9, 10.5], [-1.98, 1.97, 10.49], [-1.98, 1.98, 12.48], [-0.0, 9.88, 12.48], [1.98, 7.9, 12.48], [-0.0, 7.9, 14.45], [-1.98, 1.98, 14.45], [-1.98, 1.98, 16.43], [-0.0, 9.88, 16.43], [1.98, 7.9, 16.43], [-0.0, 7.9, 18.4], [-1.98, 1.98, 18.4], [-1.98, 1.97, 20.38], [-3.95, 1.98, 20.38], [1.97, 7.9, 20.38], [-0.0, 7.89, 22.42], [-1.99, 1.97, 22.35], [-1.98, 1.97, 24.29], [-3.95, 1.98, 24.42], [1.97, 7.9, 24.42], [-2.1, 10.92, 45.32], [-1.62, 9.44, 43.21], [-2.59, 2.53, 43.21], [-1.12, 7.95, 41.11], [-6.05, 3.03, 38.5], [0.37, 8.46, 36.41], [-4.57, 3.52, 36.41], [-1.11, 7.96, 34.32], [-2.12, 10.88, 31.6], [-1.52, 9.29, 29.6], [-2.66, 2.68, 29.61], [-0.85, 7.88, 27.48], [-4.08, 6.97, 45.32], [-3.59, 5.49, 43.21], [-0.62, 6.48, 43.21], [-3.1, 4.0, 41.11], [-4.08, 6.98, 38.5], [-1.61, 4.51, 36.41], [-2.6, 7.47, 36.41], [-3.09, 4.01, 34.32], [-4.09, 6.95, 31.81], [-3.64, 5.52, 29.65], [-0.53, 6.44, 29.65], [-3.27, 4.11, 27.47], [1.85, 8.95, 45.32], [2.33, 7.47, 43.21], [-6.54, 4.5, 43.21], [2.83, 5.98, 41.11], [-2.1, 1.05, 38.5], [-3.58, 10.43, 36.41], [-0.62, 1.55, 36.41], [2.84, 5.98, 34.32], [-2.1, 1.07, 31.6], [2.42, 7.36, 29.61], [-6.61, 4.6, 29.62], [-4.82, 9.87, 27.51], [-0.13, 5.0, 45.32], [0.36, 3.52, 43.21], [-4.57, 8.45, 43.21], [0.85, 2.03, 41.11], [-0.13, 5.0, 38.5], [-5.56, 6.48, 36.41], [1.35, 5.5, 36.41], [0.86, 2.03, 34.32], [-0.13, 5.0, 31.81], [0.35, 3.59, 29.64], [-4.53, 8.36, 29.64], [0.68, 2.11, 27.5]], "relaxed_positions_A": [[-3.95, 3.95, 6.59], [-1.98, 5.93, 6.52], [-1.98, 5.92, 8.5], [-3.95, 5.92, 8.51], [-1.98, 3.95, 8.51], [-3.95, 3.95, 10.5], [-1.98, 5.92, 10.49], [-1.98, 5.92, 12.48], [-3.95, 5.92, 12.48], [-1.98, 3.95, 12.48], [-3.95, 3.95, 14.45], [-1.98, 5.92, 14.45], [-1.98, 5.92, 16.43], [-3.95, 5.92, 16.43], [-1.98, 3.95, 16.43], [-3.95, 3.95, 18.4], [-1.98, 5.92, 18.4], [-1.98, 5.93, 20.38], [-3.95, 5.93, 20.39], [-1.98, 3.95, 20.4], [-3.95, 3.95, 22.42], [-1.97, 5.92, 22.37], [-1.98, 5.92, 24.32], [-3.94, 5.92, 24.44], [-1.97, 3.94, 24.39], [-3.95, 7.9, 6.59], [-1.98, 9.88, 6.52], [-1.98, 9.87, 8.5], [-3.95, 9.87, 8.51], [-1.98, 7.9, 8.51], [-3.95, 7.9, 10.5], [-1.98, 9.87, 10.49], [-1.98, 9.88, 12.48], [-3.95, 9.88, 12.48], [-1.98, 7.9, 12.48], [-3.95, 7.9, 14.45], [-1.98, 9.88, 14.45], [-1.98, 9.88, 16.43], [-3.95, 9.88, 16.43], [-1.98, 7.9, 16.43], [-3.95, 7.9, 18.4], [-1.98, 9.88, 18.4], [-1.97, 9.88, 20.38], [-3.95, 9.87, 20.4], [-1.98, 7.9, 20.4], [-3.95, 7.9, 22.43], [-1.96, 9.89, 22.37], [-1.98, 9.89, 24.31], [-3.95, 9.88, 24.37], [-1.98, 7.91, 24.37], [3.95, 7.9, 6.59], [-5.93, 5.93, 6.52], [-5.93, 5.92, 8.5], [-0.0, 1.97, 8.51], [-5.93, 3.95, 8.51], [3.95, 7.9, 10.5], [-5.93, 5.92, 10.49], [-5.92, 5.92, 12.48], [0.0, 1.98, 12.48], [-5.92, 3.95, 12.48], [0.0, 0.0, 14.45], [-5.92, 5.92, 14.45], [-5.92, 5.92, 16.43], [0.0, 1.98, 16.43], [-5.92, 3.95, 16.43], [0.0, 0.0, 18.4], [-5.92, 5.92, 18.4], [-5.92, 5.93, 20.38], [-0.0, 1.98, 20.4], [-5.93, 3.95, 20.39], [-3.95, 11.85, 22.42], [-5.91, 5.92, 22.37], [-5.91, 5.93, 24.32], [-0.0, 1.97, 24.37], [-5.92, 3.96, 24.44], [-0.0, 3.95, 6.59], [1.97, 5.93, 6.52], [1.97, 5.92, 8.5], [-0.0, 5.92, 8.51], [1.97, 3.95, 8.51], [-0.0, 3.95, 10.5], [1.97, 5.92, 10.49], [1.98, 5.92, 12.48], [0.0, 5.92, 12.48], [1.98, 3.95, 12.48], [0.0, 3.95, 14.45], [1.98, 5.92, 14.45], [1.98, 5.92, 16.43], [0.0, 5.92, 16.43], [1.98, 3.95, 16.43], [0.0, 3.95, 18.4], [1.98, 5.92, 18.4], [1.97, 5.93, 20.39], [-0.0, 5.93, 20.39], [1.97, 3.95, 20.4], [0.0, 3.95, 22.42], [1.96, 5.93, 22.37], [1.96, 5.92, 24.32], [-0.01, 5.93, 24.44], [1.97, 3.95, 24.4], [-0.0, 7.9, 6.59], [-1.98, 1.98, 6.52], [-1.98, 1.97, 8.5], [-0.0, 9.87, 8.51], [1.97, 7.9, 8.51], [-0.0, 7.9, 10.5], [-1.98, 1.97, 10.49], [-1.98, 1.98, 12.48], [0.0, 9.88, 12.48], [1.98, 7.9, 12.48], [0.0, 7.9, 14.45], [-1.98, 1.98, 14.45], [-1.98, 1.98, 16.43], [0.0, 9.88, 16.43], [1.98, 7.9, 16.43], [0.0, 7.9, 18.4], [-1.98, 1.98, 18.4], [-1.98, 1.97, 20.38], [-3.95, 1.98, 20.39], [1.98, 7.9, 20.39], [-0.0, 7.9, 22.42], [-1.99, 1.96, 22.37], [-1.98, 1.96, 24.31], [-3.95, 1.98, 24.45], [1.97, 7.9, 24.44], [-2.1, 10.92, 45.28], [-1.61, 9.44, 43.17], [-2.59, 2.52, 43.17], [-1.12, 7.95, 41.06], [-6.05, 3.03, 38.46], [0.37, 8.45, 36.37], [-4.57, 3.52, 36.36], [-1.11, 7.95, 34.27], [-2.1, 10.89, 31.54], [-1.51, 9.27, 29.58], [-2.66, 2.69, 29.57], [-0.86, 7.86, 27.45], [-4.07, 6.97, 45.28], [-3.59, 5.49, 43.17], [-0.61, 6.47, 43.17], [-3.09, 4.0, 41.06], [-4.07, 6.98, 38.46], [-1.61, 4.5, 36.37], [-2.59, 7.47, 36.36], [-3.09, 4.0, 34.27], [-4.08, 6.94, 31.76], [-3.63, 5.51, 29.62], [-0.53, 6.44, 29.63], [-3.27, 4.1, 27.44], [1.85, 8.94, 45.28], [2.34, 7.46, 43.17], [-6.54, 4.5, 43.17], [2.83, 5.98, 41.06], [-2.1, 1.05, 38.46], [-3.58, 10.43, 36.37], [-0.62, 1.54, 36.36], [2.84, 5.98, 34.27], [-2.09, 1.07, 31.55], [2.42, 7.35, 29.58], [-6.61, 4.62, 29.58], [-4.78, 9.87, 27.5], [-0.12, 4.99, 45.28], [0.36, 3.51, 43.17], [-4.56, 8.45, 43.17], [0.86, 2.03, 41.06], [-0.12, 5.0, 38.46], [-5.56, 6.48, 36.37], [1.36, 5.49, 36.36], [0.86, 2.03, 34.27], [-0.11, 5.0, 31.77], [0.37, 3.59, 29.62], [-4.53, 8.36, 29.61], [0.65, 2.11, 27.49]], "largest_force_eV_per_A": 0.042}, "run_times": ["structure search with the learned potential PET-MAD and D3 (173 atoms): 248 s on 16 vCPUs (AMD EPYC).", "r²SCAN+rVV10 potentials and edges of a bulk crystal in our DFT code, 2 runs (5 to 8 atoms): 4 to 5 s each on 16 vCPUs (AMD EPYC).", "HSE06 band edges of a bulk crystal in our DFT code, 2 runs (5 to 8 atoms): 8 to 18 s each on 16 vCPUs (AMD EPYC, Intel Xeon).", "r²SCAN+rVV10 relaxation of a slab in our DFT code, 5 runs (48 to 173 atoms): 53 to 312 s each on 16 vCPUs (Intel Xeon).", "r²SCAN+rVV10 single point of a slab in our DFT code, 5 runs (48 to 173 atoms): 65 to 379 s each on 16 vCPUs (AMD EPYC, Intel Xeon)."]}